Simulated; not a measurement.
{"material": "Cmcm CaTi₂O₄(001) on Fm-3m PbSe(100)", "family": "metals on semiconductors and insulators", "design": {"substrate": "PbSe", "film": "CaTi2O4", "fit": 1}, "method": "One abrupt interface between two stoichiometric slabs in vacuum, at 0 K, with the film strained to the substrate. Indices are on the axes of each space group's standard setting. Each crystal was relaxed beforehand in r²SCAN+rVV10 in VASP. The learned potential PET-MAD ranked its faces and endings, and with D3 chose the arrangement, and but for magnetic metals and some other magnets set the film's thinning and inner displacements and each slab's far face, which DFT holds as they are. r²SCAN+rVV10 in our DFT code (PAW, 480 eV, dipole correction) relaxed up to 6 Å on each side of the interface, and the same atoms of each slab alone, for up to three pairs of endings. The values are those of the pair with the highest work of separation less the cost of its two cuts, which is the potential's less what the bare slabs gain in DFT. Band edges are those of the unstrained bulk crystals in HSE06, plus any spin–orbit shift, lined up by the atoms' potentials in each slab's middle, and followed to the interface along any field there. The spin–orbit shifts of PbSe are HSE06's own, on that build. They're how far the whole zone's edges move, against the mean potential, when the coupling is turned on.", "check_against_measurements": {"summary": "The barriers were compared with published measurements on 249 pairs, whatever face was measured and with a pair's two barriers related by its measured gap, and were 0.45 eV off for electrons and 0.53 for holes (root mean square), with the largest misses on wide gaps. Their differences between two substrates under one metal beat predicting none, though for electrons only narrowly without the gaps of over 5 eV, but those between two metals on one substrate didn't: they were 0.44 eV off against 0.38, though 70% of those measured at 0.2 eV or more had the right sign. The works were compared with those of 62 pairs, mostly from liquid drops on ceramics or glass and then raised by 28% (the median by which the solid metals' calculated surface energies exceed their liquids' measured surface tensions), and were 0.76 J/m² too high on average, most of all on nitrides, SiC and diamond, and their differences were worse than predicting none (1.04 against 0.54 J/m²). The dipole is unchecked. Where two metals' barriers were calculated to differ by 0.65 eV or more, the measured difference was typically a third of that, so a ranking of metals is the calculation's, and may not hold in real contacts. The 25 electron barriers that were calculated at 0.6 eV or less, with 1.5 eV or more for holes, were 0.5 eV too low on average. About a fifth of the library was added after this comparison: most of its magnets, ordered alloys and semimetals, every crystal of over 24 atoms, and those with Pr, Nd or a noble gas. Eleven electron barriers with those metals, seven of them Cr's, were then 0.77 eV off, or 0.43 without Cr on BN, which was 2.2 eV too low. Three more were stopped unfinished.", "properties": {"electron barrier": {"bar": "missed, with an error in a change of substrate of 0.63 eV, against a bar of 0.40 and 1.31 for predicting no change", "least_change_taken_as_resolved": "0.65 eV"}, "hole barrier": {"bar": "missed, with an error in a change of substrate of 0.80 eV, against a bar of 0.40 and 1.71 for predicting no change", "least_change_taken_as_resolved": "0.8 eV"}}, "failed": {"a barrier's change between two metals on one substrate": "an error of 0.44 eV, against a bar of 0.40 and 0.38 for predicting no change", "work of separation": "an error in a change of 1.04 J/m², against a bar of 0.45 and 0.54 for predicting no change"}}, "known_limit": "Against measurements of liquid metals on crystals with a gap, this method's works of separation did worse than predicting no change. They are those of ideal, clean faces, and can be many times the measured ones, above all on diamond, SiC and nitrides. Our DFT code often warns that a k-mesh, which is shifted off Γ, lacks the crystal's symmetry. For 107 bulk crystals with that warning, the HSE06 gaps were within 0.1 eV of VASP's. Its effect on the slabs is untested.", "warnings": ["Nothing tests how far the two crystals would react in time, or whether this interface could be grown. Other faces, endings or oxygen contents can give very different values."], "caution": "Some of these results are doubtful; see the notes after them.", "substrate": {"formula": "PbSe", "space_group": "Fm-3m", "lattice_lengths_A": [6.145, 6.145, 6.145], "face": "(100)", "cells_in_the_ending": 1, "outer_planes_before_relaxing": "PbSe, PbSe at 3.1 Å", "on_the_relaxed_bare_face": "each element's outermost atom lies at a depth of 0.0 Å for Se and 0.1 Å for Pb", "hse06_gap_eV": 0.15, "r2scan_rvv10_gap_without_spin_orbit_coupling_eV": 0.57, "spin_orbit_coupling_included": true, "bare_ionisation_energy_eV": 4.52, "bare_electron_affinity_eV": 4.36}, "film": {"formula": "CaTi2O4", "space_group": "Cmcm", "lattice_lengths_A": [3.07, 9.7, 10.027], "face": "(001)", "cells_in_the_ending": 1, "outer_planes_before_relaxing": "CaO, O at 1.4 Å, Ti at 1.9 Å, O at 2.5 Å", "on_the_relaxed_bare_face": "each element's outermost atom lies at a depth of 0.0 Å for Ca, 0.1 Å for O and 1.9 Å for Ti", "note": "The lattice lengths are the unstrained crystal's, and the bare levels the strained film's.", "bare_work_function_eV": 2.84}, "fit": "4 cells of CaTi₂O₄(001) on 3 of PbSe(100), with [100] along [001], in 56.6 Å² and 132 atoms; the film is strained by +0.1% and −5.0% in the plane and +2.6% along its normal", "values": {"electron_barrier_eV": null, "hole_barrier_eV": null, "work_of_separation_J_per_m2": 1.16, "shortest_distance_across_A": 2.96, "interface_dipole_eV": null}, "standard_errors": {"electron_barrier_eV": null, "hole_barrier_eV": null, "interface_dipole_eV": null}, "definitions": {"electron_barrier_eV": "The substrate's conduction edge less the Fermi level.", "hole_barrier_eV": "The Fermi level less the substrate's valence edge.", "work_of_separation_J_per_m2": "The energy to part the interface into two relaxed slabs, with the film still strained.", "shortest_distance_across_A": "The shortest distance between an atom of the substrate and one of the film.", "interface_dipole_eV": "How far joining raises the film's levels against the substrate's, from where a common vacuum level puts them.", "standard_errors": "Rough allowances for tied endings, a field in a slab, charge in r²SCAN's bands or a semimetal's gap on the k-mesh. They aren't statistical, and leave out the method's own error."}, "search": ["the learned potential PET-MAD, with D3's dispersion, relaxed 32 placings of 2 pairs of endings, and has a work of separation of 1.04 J/m² for this one", "PbSe ends, before relaxing and in one cell of its face, in PbSe, PbSe at 3.1 Å", "CaTi₂O₄ ends, before relaxing and in one cell of its face, in CaO, O at 1.4 Å, Ti at 1.9 Å, O at 2.5 Å"], "other_endings": null, "bonding": "shortest distance across 2.96 Å (Ca–Se, the film's atom first); contacts within 1.17 times their covalent radii and 0.7 Å of both atoms' shortest: Ca–Se 10.6 per nm² at 2.96–3.24 Å, Ca–Pb 3.5 per nm² at 3.35–3.51 Å", "structure": {"cell_A": [[4.345, 4.345, 0.0], [-8.69, 4.345, 0.0], [0.0, 0.0, 51.2]], "symbols": "Pb Se Pb Se Pb Se Pb Se Pb Se Pb Se Pb Se Pb Se Pb Se Pb Se Pb Se Pb Se Pb Se Pb Se Pb Se Pb Se Pb Se Pb Se Pb Se Pb Se Pb Se Pb Se Pb Se Pb Se O Ti O Ti O Ca O O Ti O Ti O Ca O O Ti O Ti O Ca O O Ti O Ti O Ca O O Ti O Ti O Ca O O Ti O Ti O Ca O O Ti O Ti O Ca O O Ti O Ti O Ca O O Ti O Ti O Ca O O Ti O Ti O Ca O O Ti O Ti O Ca O O Ti O Ti O Ca O", "substrate_atoms": 48, "positions_from_the_learned_potential_A": [[-2.18, 6.52, 6.54], [-4.35, 4.34, 6.52], [-4.35, 4.34, 9.42], [-2.18, 6.51, 9.43], [-2.17, 6.52, 12.63], [-4.35, 4.35, 12.63], [-4.35, 4.35, 15.7], [-2.17, 6.52, 15.7], [-2.17, 6.52, 18.78], [-4.35, 4.35, 18.78], [-4.35, 4.35, 21.85], [-2.17, 6.52, 21.85], [-2.29, 6.54, 24.81], [-4.36, 4.27, 24.88], [-5.31, 5.08, 27.76], [-2.89, 6.56, 28.21], [2.17, 2.17, 6.54], [-4.35, 8.68, 6.52], [4.34, 4.34, 9.42], [2.17, 2.17, 9.43], [2.17, 2.17, 12.63], [0.0, 0.0, 12.63], [0.0, 0.0, 15.7], [2.17, 2.17, 15.7], [2.17, 2.17, 18.78], [0.0, 0.0, 18.78], [0.0, 0.0, 21.85], [2.17, 2.17, 21.85], [-6.47, 6.53, 25.05], [-0.06, 0.05, 24.88], [0.11, 0.54, 27.7], [2.06, 3.43, 28.15], [-2.18, 2.17, 6.54], [-0.0, 4.34, 6.52], [-0.0, 4.34, 9.42], [-2.18, 2.17, 9.43], [-2.17, 2.17, 12.63], [0.0, 4.35, 12.63], [0.0, 4.35, 15.7], [-2.17, 2.17, 15.7], [-2.17, 2.17, 18.78], [0.0, 4.35, 18.78], [0.0, 4.35, 21.85], [-2.17, 2.17, 21.85], [-2.18, 2.29, 24.87], [-0.1, 4.41, 24.88], [-0.26, 5.09, 27.71], [-1.68, 2.77, 28.38], [-2.46, 1.62, 44.68], [1.59, 4.09, 44.1], [1.37, 2.13, 43.54], [-3.23, 2.38, 42.99], [0.98, 4.69, 42.45], [2.81, 5.04, 41.03], [-3.59, 2.74, 41.04], [1.01, 4.67, 39.58], [-3.21, 2.36, 39.16], [1.42, 2.07, 38.49], [1.7, 3.96, 37.83], [-2.52, 1.65, 37.41], [0.04, 5.61, 35.92], [2.08, 3.58, 35.92], [-2.48, 1.62, 34.49], [1.71, 3.95, 34.05], [1.46, 2.03, 33.46], [-3.21, 2.34, 32.73], [1.03, 4.63, 32.32], [2.69, 5.11, 30.69], [-3.64, 2.7, 31.02], [-6.81, 3.79, 44.68], [-2.76, 6.26, 44.1], [-2.98, 4.31, 43.54], [-7.57, 4.56, 42.99], [-3.36, 6.86, 42.45], [-1.54, 7.21, 41.03], [-7.93, 4.91, 41.04], [-3.33, 6.84, 39.58], [-7.55, 4.53, 39.16], [-2.93, 4.25, 38.49], [-2.65, 6.13, 37.83], [-6.86, 3.83, 37.41], [-4.3, 7.78, 35.92], [-2.26, 5.75, 35.92], [-6.85, 3.82, 34.44], [-2.66, 6.15, 34.04], [-2.9, 4.22, 33.45], [-7.57, 4.53, 32.62], [-3.32, 6.79, 32.22], [-1.51, 7.19, 30.73], [0.61, 0.67, 30.95], [-0.29, 3.79, 44.68], [-0.58, 1.91, 44.1], [3.54, 4.31, 43.54], [-1.06, 4.56, 42.99], [-1.19, 2.52, 42.45], [0.64, 2.87, 41.03], [-1.42, 4.91, 41.04], [-1.16, 2.49, 39.58], [-1.03, 4.53, 39.16], [3.59, 4.25, 38.49], [-0.48, 1.79, 37.83], [-0.35, 3.83, 37.41], [-2.13, 3.44, 35.92], [-0.09, 1.41, 35.92], [-0.31, 3.8, 34.49], [-0.47, 1.78, 34.04], [3.63, 4.19, 33.47], [-1.01, 4.52, 32.72], [-1.16, 2.46, 32.31], [0.56, 2.9, 30.68], [-1.33, 4.94, 31.0], [-4.64, 5.97, 44.68], [-4.93, 4.09, 44.1], [-0.81, 6.48, 43.54], [-5.4, 6.73, 42.99], [-5.54, 4.69, 42.45], [-3.71, 5.04, 41.03], [-5.76, 7.09, 41.04], [-5.51, 4.67, 39.58], [-5.38, 6.7, 39.16], [-0.76, 6.42, 38.49], [-4.82, 3.96, 37.83], [-4.69, 6.0, 37.41], [-6.47, 5.61, 35.92], [-4.44, 3.58, 35.92], [-4.66, 5.98, 34.47], [-4.84, 3.98, 34.04], [-0.73, 6.39, 33.49], [-5.36, 6.67, 32.62], [-5.48, 4.64, 32.23], [-3.5, 4.87, 30.62], [2.78, 2.89, 31.06]], "relaxed_positions_A": [[-2.18, 6.52, 6.54], [-4.35, 4.34, 6.52], [-4.35, 4.34, 9.42], [-2.18, 6.51, 9.43], [-2.17, 6.52, 12.63], [-4.35, 4.35, 12.63], [-4.35, 4.35, 15.7], [-2.17, 6.52, 15.7], [-2.17, 6.52, 18.78], [-4.35, 4.35, 18.78], [-4.35, 4.35, 21.85], [-2.17, 6.52, 21.85], [-2.26, 6.53, 24.83], [-4.32, 4.3, 24.83], [-5.35, 5.15, 27.81], [-2.92, 6.57, 28.16], [2.17, 2.17, 6.54], [-4.35, 8.68, 6.52], [4.34, 4.34, 9.42], [2.17, 2.17, 9.43], [2.17, 2.17, 12.63], [0.0, 0.0, 12.63], [0.0, 0.0, 15.7], [2.17, 2.17, 15.7], [2.17, 2.17, 18.78], [0.0, 0.0, 18.78], [0.0, 0.0, 21.85], [2.17, 2.17, 21.85], [-6.45, 6.49, 25.05], [-0.05, 0.04, 24.86], [0.11, 0.57, 27.68], [2.05, 3.5, 28.19], [-2.18, 2.17, 6.54], [-0.0, 4.34, 6.52], [-0.0, 4.34, 9.42], [-2.18, 2.17, 9.43], [-2.17, 2.17, 12.63], [0.0, 4.35, 12.63], [0.0, 4.35, 15.7], [-2.17, 2.17, 15.7], [-2.17, 2.17, 18.78], [0.0, 4.35, 18.78], [0.0, 4.35, 21.85], [-2.17, 2.17, 21.85], [-2.2, 2.27, 24.87], [-0.07, 4.38, 24.9], [-0.26, 5.11, 27.71], [-1.71, 2.79, 28.38], [-2.46, 1.62, 44.71], [1.59, 4.08, 44.14], [1.37, 2.13, 43.58], [-3.22, 2.38, 43.02], [0.99, 4.69, 42.49], [2.81, 5.04, 41.07], [-3.58, 2.74, 41.08], [1.01, 4.66, 39.62], [-3.2, 2.35, 39.2], [1.42, 2.07, 38.53], [1.7, 3.95, 37.86], [-2.51, 1.65, 37.45], [0.05, 5.61, 35.96], [2.09, 3.58, 35.96], [-2.48, 1.62, 34.51], [1.7, 3.96, 34.09], [1.47, 2.02, 33.53], [-3.22, 2.35, 32.74], [1.02, 4.64, 32.33], [2.71, 5.09, 30.72], [-3.69, 2.76, 31.06], [-6.8, 3.79, 44.71], [-2.75, 6.26, 44.14], [-2.97, 4.3, 43.58], [-7.57, 4.55, 43.02], [-3.36, 6.86, 42.49], [-1.53, 7.21, 41.07], [-7.93, 4.91, 41.08], [-3.33, 6.84, 39.62], [-7.55, 4.53, 39.2], [-2.92, 4.24, 38.53], [-2.65, 6.13, 37.86], [-6.86, 3.82, 37.45], [-4.3, 7.78, 35.96], [-2.26, 5.75, 35.96], [-6.84, 3.81, 34.48], [-2.66, 6.15, 34.08], [-2.88, 4.2, 33.53], [-7.57, 4.54, 32.68], [-3.32, 6.8, 32.28], [-1.56, 7.25, 30.7], [0.62, 0.66, 31.0], [-0.29, 3.79, 44.71], [-0.58, 1.91, 44.14], [3.54, 4.3, 43.58], [-1.05, 4.55, 43.02], [-1.19, 2.52, 42.49], [0.64, 2.86, 41.07], [-1.41, 4.91, 41.08], [-1.16, 2.49, 39.62], [-1.03, 4.53, 39.2], [3.59, 4.24, 38.53], [-0.47, 1.78, 37.86], [-0.34, 3.82, 37.45], [-2.12, 3.43, 35.96], [-0.09, 1.4, 35.96], [-0.31, 3.8, 34.51], [-0.47, 1.79, 34.08], [3.63, 4.19, 33.53], [-1.03, 4.53, 32.73], [-1.16, 2.47, 32.32], [0.56, 2.89, 30.69], [-1.39, 5.0, 31.03], [-4.63, 5.96, 44.71], [-4.92, 4.08, 44.14], [-0.8, 6.47, 43.58], [-5.4, 6.72, 43.02], [-5.53, 4.69, 42.49], [-3.71, 5.04, 41.07], [-5.76, 7.08, 41.08], [-5.5, 4.66, 39.62], [-5.37, 6.7, 39.2], [-0.75, 6.41, 38.53], [-4.82, 3.95, 37.86], [-4.69, 5.99, 37.45], [-6.47, 5.61, 35.96], [-4.43, 3.58, 35.96], [-4.66, 5.97, 34.5], [-4.83, 3.97, 34.08], [-0.71, 6.37, 33.57], [-5.36, 6.67, 32.67], [-5.49, 4.64, 32.28], [-3.57, 4.94, 30.63], [2.78, 2.86, 31.1]], "largest_force_eV_per_A": 0.078}, "notes_on_the_results": {"warnings": ["Spin–orbit coupling may close or invert PbSe's gap, so its edges may be out by a few tenths of an eV.", "The Fermi level has reached r²SCAN's own conduction band, whose carriers hold it back, so the barriers are less sure. The edges are read just behind the relaxed atoms.", "The joined cell has rearranged, moving an atom of Se in PbSe by 1.3 Å, and another search could end elsewhere.", "The comparison with measurements had no search of the whole zone, and took every spin–orbit shift from r²SCAN, so it doesn't test how the edges of PbSe are found here."], "why_null": "Values of electron_barrier_eV, hole_barrier_eV, interface_dipole_eV and other_endings that aren't known to be sound are left out."}, "run_times": ["structure search with the learned potential PET-MAD and D3 (132 atoms): 183 s on 16 vCPUs (AMD EPYC).", "r²SCAN+rVV10 potentials and edges of a bulk crystal in our DFT code (2 atoms): 4 s on 16 vCPUs (AMD EPYC).", "HSE06 band edges of a bulk crystal in our DFT code (2 atoms): 6 s on 16 vCPUs (AMD EPYC).", "r²SCAN+rVV10 relaxation of a slab in our DFT code, 2 runs (48 to 132 atoms): 38 to 718 s each on 16 vCPUs (AMD EPYC, Intel Xeon).", "r²SCAN+rVV10 single point of a slab in our DFT code, 2 runs (48 to 132 atoms): 172 to 714 s each on 16 vCPUs (Intel Xeon).", "r²SCAN+rVV10 relaxation of a slab in our DFT code, 4 runs (84 to 132 atoms): 354 to 4,846 s each on 16 vCPUs (Intel Xeon).", "r²SCAN+rVV10 single point of a slab in our DFT code, 3 runs (84 to 132 atoms): 320 to 7,493 s each on 16 vCPUs (Intel Xeon).", "HSE06 band edges of PbSe, at listed points and over the zone, in our DFT code (2 atoms): 9 s on 16 vCPUs (Intel Xeon).", "HSE06 band edges of PbSe over the zone, without and with spin–orbit coupling, each started from r²SCAN, in our DFT code (2 atoms): 41 s on 16 vCPUs (Intel Xeon)."]}